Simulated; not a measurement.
{"formula": "SrPt6B2", "space_group": "P6/mmm", "property": "Bader charges", "method": {"name": "r²SCAN, with Bader's analysis of the density", "program": "our DFT code", "known_error": "In our tests on over 100 crystals, our DFT code's and VASP's mean charges of an element differed by 0.01 e in the median, and by about 0.3 e at most, in perchlorates, where our DFT code's match a calculation with all the electrons."}, "notes": ["A Bader charge is not an oxidation state: in a salt it's usually smaller, and in an alloy it also counts how the atoms share the space.", "Our own script averages the atoms' charges, and gives any maximum of the density on a bond between two like atoms of a non-metal or metalloid to those atoms.", "Electrons between the atoms, as in an electride, count as an atom's unless the density has a maximum there.", "The values leave out spin–orbit coupling."], "values": {"mean_charges_e": {"Sr": 1.43, "Pt": -0.4, "B": 0.5}, "mean_basin_volumes_Å3": {"Sr": 16.6, "Pt": 20.5, "B": 5.9}}, "structure": {"cell": {"a": 5.64, "c": 5.482}, "sites": [["Sr", "1a", 0, 0, 0], ["Pt", "6i", 0.5, 0, 0.2465], ["B", "2d", "1/3", "2/3", 0.5]], "relaxed_in": "r²SCAN", "starting_structure": "a guess, made by putting other elements into another crystal's structure, and relaxing or resizing it with learned potentials"}, "ground_state": {"method": "r²SCAN", "program": "our DFT code", "energy_above_hull_meV_per_atom": 0, "magnetic_order": "none"}, "run_times": {"this_property": ["Our DFT code, r²SCAN single point with Bader charges (9 atoms, 9×9×9 k-mesh): 32 s on 4 vCPUs (AMD EPYC)."]}}